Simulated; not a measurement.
{"material": "Pna2₁ BiInO₃(100) on P2₁/c Ca₃WO₆(010)", "family": "junctions of semiconductors and insulators", "design": {"substrate": "Ca3WO6", "film": "BiInO3", "fit": 1}, "method": "One abrupt interface between two stoichiometric slabs in vacuum, at 0 K, with the film strained to the substrate. Indices are on the axes of each space group's standard setting. Each crystal was relaxed beforehand in r²SCAN+rVV10 in VASP. The learned potential PET-MAD ranked its faces and endings, and with D3 chose the arrangement, and but for magnetic metals and some other magnets set the film's thinning and inner displacements and each slab's far face, which DFT holds as they are. r²SCAN+rVV10 in our DFT code (PAW, 480 eV, dipole correction) relaxed up to 6 Å on each side of the interface, and the same atoms of each slab alone, for up to three pairs of endings. The values are those of the pair with the highest work of separation less the cost of its two cuts, which is the potential's less what the bare slabs gain in DFT. Band edges are those of the unstrained bulk crystals in HSE06, plus any spin–orbit shift, lined up by the atoms' potentials in each slab's middle, and followed to the interface along any field there. The spin–orbit shifts of BiInO₃ are HSE06's own, on that build. They're how far the whole zone's edges move, against the mean potential, when the coupling is turned on. The spin–orbit shifts of Ca₃WO₆ are from r²SCAN in VASP.", "check_against_measurements": {"summary": "The valence offsets were compared with published measurements on 103 pairs, whatever face was measured, and the conduction offsets on 40, many of them derived from measured gaps. They were 0.91 and 0.93 eV off (root mean square). Half of the valence offsets were within 0.38 eV, but 19 missed by over 1 eV, and the worst by 3.9 eV. Sorted afterwards, those with a face that is said to be made neutral by a partly filled plane, or with a warning of a field, did no better than predicting no change, and those with a gap of over 6 eV were about 1.2 eV off. The work and the dipole are unchecked. About a fifth of the library was added after this comparison: most of its magnets, ordered alloys and semimetals, every crystal of over 24 atoms, and those with Pr, Nd or a noble gas.", "properties": {"valence offset": {"bar": "missed, with a mean error in a change of 0.92 eV, against a bar of 0.35 and 1.76 for predicting no change", "least_change_taken_as_resolved": "0.95 eV"}, "conduction offset": {"bar": "missed, with a mean error in a change of 0.70 eV, against a bar of 0.35 and 1.42 for predicting no change", "least_change_taken_as_resolved": "0.95 eV"}}}, "warnings": ["Nothing tests how far the two crystals would react in time, or whether this interface could be grown. Other faces, endings or oxygen contents can give very different values."], "caution": "Some of these results are doubtful; see the notes after them.", "substrate": {"formula": "Ca3WO6", "space_group": "P2_1/c", "lattice_lengths_A": [5.518, 5.811, 9.664], "face": "(010)", "cells_in_the_ending": 1, "outer_planes_before_relaxing": "O₂, CaO at 1.0 Å, CaW at 1.3 Å, CaO at 1.6 Å", "on_the_relaxed_bare_face": "each element's outermost atom lies at a depth of 0.0 Å for O, 0.7 Å for Ca and 1.2 Å for W", "hse06_gap_eV": 4.62, "r2scan_rvv10_gap_without_spin_orbit_coupling_eV": 3.63, "spin_orbit_coupling_included": true, "bare_ionisation_energy_eV": 7.36, "bare_electron_affinity_eV": 2.74}, "film": {"formula": "BiInO3", "space_group": "Pna2_1", "lattice_lengths_A": [5.972, 5.618, 8.322], "face": "(100)", "cells_in_the_ending": 1, "outer_planes_before_relaxing": "O₂, BiO at 0.9 Å, In₂O at 1.3 Å, Bi at 1.6 Å", "on_the_relaxed_bare_face": "each element's outermost atom lies at a depth of 0.0 Å for O, 0.5 Å for Bi and 1.1 Å for In", "note": "The lattice lengths are the unstrained crystal's, and the bare levels the strained film's.", "hse06_gap_eV": 3.68, "r2scan_rvv10_gap_without_spin_orbit_coupling_eV": 3.42, "spin_orbit_coupling_included": true, "bare_ionisation_energy_eV": 6.83, "bare_electron_affinity_eV": 3.15}, "fit": "1 cell of BiInO₃(100) on 1 of Ca₃WO₆(010), with [010] along [100], in 44.0 Å² and 140 atoms; the film is strained by −1.8% and −4.3% in the plane and +2.9% along its normal", "values": {"valence_offset_eV": 1.02, "conduction_offset_eV": 0.08, "work_of_separation_J_per_m2": 2.24, "shortest_distance_across_A": 2.07, "interface_dipole_eV": 0.49, "alignment": "between types I and II, as the two conduction edges are nearly level"}, "standard_errors": {}, "definitions": {"valence_offset_eV": "The film's valence edge less the substrate's.", "conduction_offset_eV": "The film's conduction edge less the substrate's.", "work_of_separation_J_per_m2": "The energy to part the interface into two relaxed slabs, with the film still strained.", "shortest_distance_across_A": "The shortest distance between an atom of the substrate and one of the film.", "interface_dipole_eV": "How far joining raises the film's levels against the substrate's, from where a common vacuum level puts them."}, "search": ["the learned potential PET-MAD, with D3's dispersion, relaxed 32 placings of 2 pairs of endings, and has a work of separation of 2.21 J/m² for this one", "Ca₃WO₆ ends, before relaxing and in one cell of its face, in O₂, CaO at 1.0 Å, CaW at 1.3 Å, CaO at 1.6 Å", "BiInO₃ ends, before relaxing and in one cell of its face, in O₂, BiO at 0.9 Å, In₂O at 1.3 Å, Bi at 1.6 Å"], "other_endings": ["in the same DFT with Ca₃WO₆ ending in O, O at 0.6 Å, CaO at 1.3 Å, CaW at 1.6 Å (the cut goes through a plane of O₂, and leaves it partly filled, with O), which ranks 0.41 J/m² behind: valence offset +1.36 eV, conduction offset +0.42 eV, dipole +0.77 eV and work of separation 1.87 J/m², with a bare ionisation energy of 7.42 eV for Ca₃WO₆ and In–O nearest across (its joined cell's furthest atom, of O, moved 0.60 Å)"], "bonding": "shortest distance across 2.07 Å (O–W, the film's atom first); contacts within 1.17 times their covalent radii and 0.7 Å of both atoms' shortest: O–W 2.3 per nm² at 2.07 Å, In–O 4.5 per nm² at 2.10–2.25 Å, O–Ca 9.1 per nm² at 2.24–2.65 Å", "structure": {"cell_A": [[5.518, 0.0, 0.0], [-0.049, 7.967, 0.0], [0.0, 0.0, 53.76]], "symbols": "O O Ca O Ca W O Ca O O O O Ca O Ca W O Ca O O O O Ca O Ca W O Ca O O O O Ca O Ca W O Ca O O O O Ca O Ca W O Ca O O O O Ca O Ca W O Ca O O O O Ca O Ca W O Ca O O O O Bi O In In O Bi O O O O Bi O In In O Bi O O O O Bi O In In O Bi O O O O Bi O In In O Bi O O O O Bi O In In O Bi O O O O Bi O In In O Bi O O O O Bi O In In O Bi O O", "substrate_atoms": 70, "positions_from_the_learned_potential_A": [[0.61, 3.94, 6.58], [1.23, 0.2, 6.66], [0.15, 5.95, 7.3], [3.31, 1.77, 7.11], [2.67, 3.96, 7.25], [2.68, 0.15, 7.76], [2.41, 6.21, 7.74], [-0.0, 2.08, 7.56], [4.42, 7.69, 8.29], [4.51, 4.57, 8.85], [1.94, 0.57, 9.34], [1.61, 3.69, 9.37], [2.81, 5.79, 10.09], [4.9, 2.21, 9.99], [5.45, 0.04, 10.38], [-0.0, 3.99, 10.34], [0.58, 5.82, 10.66], [2.71, 2.2, 10.81], [3.95, 4.34, 11.45], [3.63, 7.4, 11.69], [0.9, 3.42, 11.99], [1.19, 0.4, 12.28], [5.39, 6.02, 12.94], [3.39, 1.79, 12.98], [2.73, 3.98, 13.29], [2.76, 0.0, 13.29], [2.08, 6.17, 13.6], [0.08, 1.94, 13.64], [4.28, 7.56, 14.31], [4.57, 4.55, 14.59], [1.84, 0.57, 14.9], [1.55, 3.58, 15.18], [2.81, 5.93, 15.85], [4.87, 2.19, 15.89], [0.0, 0.0, 16.2], [-0.02, 3.98, 16.2], [0.6, 5.78, 16.51], [2.65, 2.04, 16.54], [3.92, 4.39, 17.21], [3.63, 7.4, 17.5], [0.9, 3.42, 17.8], [1.19, 0.4, 18.09], [5.39, 6.02, 18.75], [3.39, 1.79, 18.79], [2.73, 3.98, 19.1], [2.76, 0.0, 19.1], [2.08, 6.17, 19.41], [0.08, 1.94, 19.45], [4.28, 7.56, 20.12], [4.57, 4.55, 20.4], [1.85, 0.56, 20.72], [1.54, 3.58, 20.97], [2.8, 5.9, 21.64], [4.86, 2.18, 21.69], [-0.03, 7.97, 22.01], [5.49, 3.98, 22.01], [0.59, 5.78, 22.32], [2.65, 2.08, 22.34], [3.9, 4.37, 23.0], [3.63, 7.38, 23.3], [0.9, 3.41, 23.58], [1.19, 0.45, 23.93], [5.36, 5.95, 24.6], [3.37, 1.76, 24.62], [2.74, 3.97, 24.92], [2.72, 7.93, 24.84], [2.06, 6.17, 25.14], [0.05, 2.06, 25.31], [4.27, 7.56, 25.96], [4.61, 4.4, 26.04], [3.7, 4.16, 47.18], [3.67, 7.65, 47.15], [2.8, 1.91, 46.68], [0.75, 5.91, 46.66], [5.46, 4.01, 46.09], [5.44, 7.8, 46.06], [4.8, 1.93, 45.98], [2.84, 5.88, 46.11], [1.8, 3.38, 45.21], [1.8, 0.5, 45.17], [4.56, 4.39, 44.21], [4.59, 7.53, 44.12], [0.03, 1.89, 43.44], [1.95, 5.91, 43.51], [2.69, 3.92, 43.23], [2.68, 7.88, 43.22], [3.42, 1.94, 42.88], [5.4, 5.83, 42.77], [0.86, 3.57, 42.11], [0.98, 0.47, 41.97], [3.72, 4.45, 41.33], [3.55, 7.67, 41.14], [2.69, 1.73, 40.47], [0.64, 5.91, 40.41], [5.48, 3.88, 40.12], [5.43, 7.86, 40.1], [4.79, 1.92, 39.81], [2.74, 5.71, 39.75], [1.85, 3.69, 39.08], [1.73, 0.47, 38.9], [4.46, 4.46, 38.26], [4.59, 7.67, 38.07], [0.0, 1.73, 37.39], [2.01, 5.91, 37.34], [2.7, 3.88, 37.05], [2.7, 7.86, 37.03], [3.42, 1.93, 36.74], [5.43, 5.72, 36.69], [0.81, 3.69, 36.01], [0.98, 0.47, 35.82], [3.72, 4.45, 35.19], [3.55, 7.67, 35.0], [2.69, 1.73, 34.32], [0.64, 5.91, 34.26], [5.48, 3.88, 33.98], [5.43, 7.86, 33.96], [4.79, 1.92, 33.67], [2.74, 5.71, 33.61], [1.85, 3.69, 32.94], [1.73, 0.47, 32.75], [4.46, 4.46, 32.11], [4.56, 7.55, 31.95], [0.03, 1.83, 31.23], [1.97, 5.92, 31.22], [2.69, 3.89, 30.92], [2.69, 7.89, 30.89], [3.45, 1.92, 30.62], [5.4, 5.87, 30.62], [0.84, 3.54, 29.86], [0.91, 0.41, 29.77], [3.63, 4.34, 29.02], [3.61, 7.42, 28.95], [2.68, 1.92, 28.14], [0.69, 5.96, 28.18], [5.48, 3.93, 27.9], [5.44, 7.91, 27.86], [4.78, 1.91, 27.54], [2.8, 5.82, 27.58], [1.75, 3.43, 26.85], [1.75, 0.49, 26.58]], "relaxed_positions_A": [[0.61, 3.94, 6.58], [1.23, 0.2, 6.66], [0.15, 5.95, 7.3], [3.31, 1.77, 7.11], [2.67, 3.96, 7.25], [2.68, 0.15, 7.76], [2.41, 6.21, 7.74], [-0.0, 2.08, 7.56], [4.42, 7.69, 8.29], [4.51, 4.57, 8.85], [1.94, 0.57, 9.34], [1.61, 3.69, 9.37], [2.81, 5.79, 10.09], [4.9, 2.21, 9.99], [5.45, 0.04, 10.38], [-0.0, 3.99, 10.34], [0.58, 5.82, 10.66], [2.71, 2.2, 10.81], [3.95, 4.34, 11.45], [3.63, 7.4, 11.69], [0.9, 3.42, 11.99], [1.19, 0.4, 12.28], [5.39, 6.02, 12.94], [3.39, 1.79, 12.98], [2.73, 3.98, 13.29], [2.76, 0.0, 13.29], [2.08, 6.17, 13.6], [0.08, 1.94, 13.64], [4.28, 7.56, 14.31], [4.57, 4.55, 14.59], [1.84, 0.57, 14.9], [1.55, 3.58, 15.18], [2.81, 5.93, 15.85], [4.87, 2.19, 15.89], [0.0, 0.0, 16.2], [-0.02, 3.98, 16.2], [0.6, 5.78, 16.51], [2.65, 2.04, 16.54], [3.92, 4.39, 17.21], [3.63, 7.4, 17.5], [0.9, 3.42, 17.8], [1.19, 0.4, 18.09], [5.39, 6.02, 18.75], [3.39, 1.79, 18.79], [2.73, 3.98, 19.1], [2.76, 0.0, 19.1], [2.08, 6.17, 19.41], [0.08, 1.94, 19.45], [4.28, 7.56, 20.12], [4.57, 4.55, 20.4], [1.84, 0.57, 20.71], [1.54, 3.59, 20.97], [2.8, 5.89, 21.64], [4.87, 2.18, 21.69], [-0.03, 7.97, 22.02], [5.49, 3.98, 22.01], [0.59, 5.77, 22.33], [2.66, 2.09, 22.34], [3.9, 4.35, 22.99], [3.63, 7.37, 23.31], [0.91, 3.4, 23.57], [1.18, 0.44, 23.93], [5.37, 5.96, 24.61], [3.37, 1.76, 24.62], [2.74, 3.97, 24.92], [2.71, 7.93, 24.85], [2.06, 6.17, 25.15], [0.05, 2.06, 25.32], [4.27, 7.56, 25.97], [4.63, 4.38, 26.03], [3.7, 4.16, 47.2], [3.68, 7.65, 47.17], [2.81, 1.91, 46.69], [0.76, 5.91, 46.67], [5.47, 4.0, 46.1], [5.44, 7.79, 46.07], [4.81, 1.92, 46.0], [2.84, 5.88, 46.13], [1.8, 3.38, 45.23], [1.81, 0.5, 45.19], [4.56, 4.39, 44.23], [4.6, 7.53, 44.14], [0.03, 1.89, 43.46], [1.95, 5.91, 43.53], [2.7, 3.92, 43.24], [2.68, 7.88, 43.23], [3.43, 1.93, 42.9], [5.41, 5.82, 42.78], [0.87, 3.56, 42.12], [0.99, 0.47, 41.98], [3.72, 4.45, 41.34], [3.55, 7.67, 41.16], [2.7, 1.73, 40.48], [0.64, 5.91, 40.42], [5.49, 3.88, 40.14], [5.44, 7.86, 40.12], [4.8, 1.92, 39.82], [2.74, 5.71, 39.77], [1.85, 3.68, 39.09], [1.73, 0.47, 38.91], [4.47, 4.45, 38.27], [4.59, 7.66, 38.08], [0.01, 1.73, 37.41], [2.01, 5.9, 37.35], [2.71, 3.87, 37.06], [2.71, 7.86, 37.05], [3.43, 1.92, 36.76], [5.43, 5.71, 36.7], [0.82, 3.68, 36.03], [0.99, 0.47, 35.84], [3.72, 4.45, 35.2], [3.55, 7.67, 35.01], [2.7, 1.73, 34.34], [0.64, 5.91, 34.28], [5.49, 3.88, 33.99], [5.44, 7.86, 33.98], [4.8, 1.92, 33.68], [2.74, 5.71, 33.63], [1.85, 3.68, 32.95], [1.73, 0.47, 32.77], [4.47, 4.45, 32.13], [4.56, 7.53, 31.98], [0.03, 1.84, 31.23], [1.96, 5.91, 31.23], [2.69, 3.88, 30.94], [2.68, 7.89, 30.91], [3.46, 1.91, 30.64], [5.39, 5.88, 30.65], [0.84, 3.52, 29.86], [0.89, 0.39, 29.79], [3.6, 4.29, 29.01], [3.61, 7.4, 28.97], [2.68, 1.94, 28.14], [0.7, 5.96, 28.17], [5.48, 3.94, 27.9], [5.44, 7.91, 27.86], [4.77, 1.91, 27.55], [2.81, 5.83, 27.6], [1.74, 3.41, 26.84], [1.75, 0.49, 26.58]], "largest_force_eV_per_A": 0.016}, "notes_on_the_results": {"warnings": ["The comparison with measurements had no search of the whole zone, and took every spin–orbit shift from r²SCAN, so it doesn't test how the edges of BiInO₃ are found here."]}, "run_times": ["structure search with the learned potential PET-MAD and D3 (140 atoms): 369 s on 16 vCPUs (AMD EPYC).", "r²SCAN+rVV10 potentials and edges of a bulk crystal in our DFT code, 2 runs (20 atoms): 10 s each on 16 vCPUs (AMD EPYC, Intel Xeon).", "HSE06 band edges of a bulk crystal in our DFT code, 2 runs (20 atoms): 13 to 14 s each on 60 vCPUs (AMD EPYC, Intel Xeon).", "r²SCAN+rVV10 relaxation of a slab in our DFT code, 5 runs (70 to 140 atoms): 58 to 663 s each on 16 vCPUs (AMD EPYC, Intel Xeon).", "r²SCAN+rVV10 single point of a slab in our DFT code, 5 runs (70 to 140 atoms): 37 to 325 s each on 16 vCPUs (AMD EPYC, Intel Xeon).", "HSE06 band edges of Ca₃WO₆, at listed points and over the zone, in our DFT code (20 atoms): 19 s on 16 vCPUs (Intel Xeon).", "HSE06 band edges of BiInO₃, at listed points and over the zone, in our DFT code (20 atoms): 39 s on 16 vCPUs (Intel Xeon).", "HSE06 band edges of BiInO₃ over the zone, without and with spin–orbit coupling, each started from r²SCAN, in our DFT code (20 atoms): 426 s on 16 vCPUs (Intel Xeon)."]}